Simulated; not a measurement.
{"material": "R-3 BaSnF₆(10-10) on Fm-3m SrO(100)", "family": "junctions of semiconductors and insulators", "design": {"substrate": "SrO", "film": "BaSnF6", "fit": 1}, "method": "One abrupt interface between two stoichiometric slabs in vacuum, at 0 K, with the film strained to the substrate. Indices are on the axes of each space group's standard setting. Each crystal was relaxed beforehand in r²SCAN+rVV10 in VASP. The learned potential PET-MAD ranked its faces and endings, and with D3 chose the arrangement, and but for magnetic metals and some other magnets set the film's thinning and inner displacements and each slab's far face, which DFT holds as they are. r²SCAN+rVV10 in our DFT code (PAW, 480 eV, dipole correction) relaxed up to 6 Å on each side of the interface, and the same atoms of each slab alone, for up to three pairs of endings. The values are those of the pair with the highest work of separation less the cost of its two cuts, which is the potential's less what the bare slabs gain in DFT. Band edges are those of the unstrained bulk crystals in HSE06, plus any spin–orbit shift from r²SCAN in VASP, lined up by the atoms' potentials in each slab's middle, and followed to the interface along any field there.", "check_against_measurements": {"summary": "The valence offsets were compared with published measurements on 103 pairs, whatever face was measured, and the conduction offsets on 40, many of them derived from measured gaps. They were 0.91 and 0.93 eV off (root mean square). Half of the valence offsets were within 0.38 eV, but 19 missed by over 1 eV, and the worst by 3.9 eV. Sorted afterwards, those with a face that is said to be made neutral by a partly filled plane, or with a warning of a field, did no better than predicting no change, and those with a gap of over 6 eV were about 1.2 eV off. The work and the dipole are unchecked. About a fifth of the library was added after this comparison: most of its magnets, ordered alloys and semimetals, every crystal of over 24 atoms, and those with Pr, Nd or a noble gas.", "properties": {"valence offset": {"bar": "missed, with a mean error in a change of 0.92 eV, against a bar of 0.35 and 1.76 for predicting no change", "least_change_taken_as_resolved": "0.95 eV"}, "conduction offset": {"bar": "missed, with a mean error in a change of 0.70 eV, against a bar of 0.35 and 1.42 for predicting no change", "least_change_taken_as_resolved": "0.95 eV"}}}, "known_limit": "Our DFT code often warns that a k-mesh, which is shifted off Γ, lacks the crystal's symmetry. For 107 bulk crystals with that warning, the HSE06 gaps were within 0.1 eV of VASP's. Its effect on the slabs is untested.", "warnings": ["Nothing tests how far the two crystals would react in time, or whether this interface could be grown. Other faces, endings or oxygen contents can give very different values."], "caution": "Some of these results are doubtful; see the notes after them.", "substrate": {"formula": "SrO", "space_group": "Fm-3m", "lattice_lengths_A": [5.149, 5.149, 5.149], "face": "(100)", "cells_in_the_ending": 1, "outer_planes_before_relaxing": "SrO, SrO at 2.6 Å", "on_the_relaxed_bare_face": "each element's outermost atom lies at a depth of 0.0 Å for Sr and 0.1 Å for O", "hse06_gap_eV": 4.77, "r2scan_rvv10_gap_without_spin_orbit_coupling_eV": 3.75, "spin_orbit_coupling_included": true, "bare_ionisation_energy_eV": 4.81, "bare_electron_affinity_eV": 0.04}, "film": {"formula": "BaSnF6", "space_group": "R-3", "lattice_lengths_A": [7.32, 7.32, 7.318], "face": "(10-10)", "cells_in_the_ending": 1, "outer_planes_before_relaxing": "F, F at 0.4 Å, F at 1.1 Å, BaSn at 1.5 Å (the cut goes through a plane of F₂, and leaves it partly filled, with F)", "on_the_relaxed_bare_face": "each element's outermost atom lies at a depth of 0.0 Å for F, 1.4 Å for Sn and 1.6 Å for Ba", "note": "The lattice lengths are the unstrained crystal's, and the bare levels the strained film's.", "hse06_gap_eV": 7.75, "r2scan_rvv10_gap_without_spin_orbit_coupling_eV": 6.27, "spin_orbit_coupling_included": true, "bare_ionisation_energy_eV": 11.15, "bare_electron_affinity_eV": 3.4}, "fit": "1 cell of BaSnF₆(10-10) on 4 of SrO(100), with [1-210] along [011], in 53.0 Å² and 128 atoms; the film is strained by −0.5% and −0.5% in the plane and +0.7% along its normal", "values": {"valence_offset_eV": -3.48, "conduction_offset_eV": -0.51, "work_of_separation_J_per_m2": 0.75, "shortest_distance_across_A": 2.06, "interface_dipole_eV": 2.86, "alignment": "staggered (type II), with the lower conduction edge in BaSnF₆ and the higher valence edge in SrO"}, "standard_errors": {}, "definitions": {"valence_offset_eV": "The film's valence edge less the substrate's.", "conduction_offset_eV": "The film's conduction edge less the substrate's.", "work_of_separation_J_per_m2": "The energy to part the interface into two relaxed slabs, with the film still strained.", "shortest_distance_across_A": "The shortest distance between an atom of the substrate and one of the film.", "interface_dipole_eV": "How far joining raises the film's levels against the substrate's, from where a common vacuum level puts them."}, "search": ["the learned potential PET-MAD, with D3's dispersion, relaxed 32 placings, and has a work of separation of 0.69 J/m² for this one", "SrO ends, before relaxing and in one cell of its face, in SrO, SrO at 2.6 Å", "BaSnF₆ ends, before relaxing and in one cell of its face, in F, F at 0.4 Å, F at 1.1 Å, BaSn at 1.5 Å (the cut goes through a plane of F₂, and leaves it partly filled, with F)"], "other_endings": [], "bonding": "shortest distance across 2.06 Å (Sn–O, the film's atom first); contacts within 1.17 times their covalent radii and 0.7 Å of both atoms' shortest: Sn–O 1.9 per nm² at 2.06 Å, F–Sr 7.5 per nm² at 2.32–2.54 Å, Ba–O 1.9 per nm² at 3.11 Å", "structure": {"cell_A": [[7.282, 0.0, 0.0], [0.0, 7.282, 0.0], [0.0, 0.0, 51.2]], "symbols": "Sr O Sr O Sr O Sr O Sr O Sr O Sr O Sr O Sr O Sr O Sr O Sr O Sr O Sr O Sr O Sr O Sr O Sr O Sr O Sr O Sr O Sr O Sr O Sr O Sr O Sr O Sr O Sr O F F F Ba Sn F F F F F F Ba Sn F F F F F F Ba Sn F F F F F F Ba Sn F F F F F F Ba Sn F F F F F F Ba Sn F F F F F F Ba Sn F F F F F F Ba Sn F F F F F F Ba Sn F F F", "substrate_atoms": 56, "positions_from_the_learned_potential_A": [[7.28, 0.0, 6.84], [1.82, 1.82, 6.91], [1.82, 1.82, 9.39], [7.28, 0.0, 9.39], [0.0, 0.0, 11.97], [1.82, 1.82, 11.97], [1.82, 1.82, 14.54], [0.0, 0.0, 14.54], [0.0, 0.0, 17.12], [1.82, 1.82, 17.12], [1.82, 1.81, 19.72], [0.01, 0.01, 19.66], [0.0, 7.25, 22.35], [1.82, 1.83, 22.18], [7.28, 3.64, 6.84], [1.82, 5.46, 6.91], [1.82, 5.46, 9.39], [7.28, 3.64, 9.39], [-0.0, 3.64, 11.97], [1.82, 5.46, 11.97], [1.82, 5.46, 14.54], [-0.0, 3.64, 14.54], [-0.0, 3.64, 17.12], [1.82, 5.46, 17.12], [1.82, 5.47, 19.7], [7.28, 3.63, 19.66], [0.02, 3.65, 22.27], [1.83, 5.44, 22.14], [3.64, 0.0, 6.84], [5.46, 1.82, 6.91], [5.46, 1.82, 9.39], [3.64, 0.0, 9.39], [3.64, -0.0, 11.97], [5.46, 1.82, 11.97], [5.46, 1.82, 14.54], [3.64, -0.0, 14.54], [3.64, -0.0, 17.12], [5.46, 1.82, 17.12], [5.47, 1.81, 19.74], [3.64, 0.01, 19.65], [3.62, 7.27, 22.31], [5.47, 1.81, 22.25], [3.64, 3.64, 6.84], [5.46, 5.46, 6.91], [5.46, 5.46, 9.39], [3.64, 3.64, 9.39], [3.64, 3.64, 11.97], [5.46, 5.46, 11.97], [5.46, 5.46, 14.54], [3.64, 3.64, 14.54], [3.64, 3.64, 17.12], [5.46, 5.46, 17.12], [5.46, 5.47, 19.69], [3.65, 3.63, 19.68], [3.66, 3.67, 22.28], [5.46, 5.51, 22.07], [5.23, 4.44, 44.36], [6.59, 1.75, 44.0], [4.11, 1.82, 43.27], [5.48, 6.78, 42.77], [5.59, 3.09, 42.98], [7.08, 4.35, 42.51], [1.51, 2.04, 42.17], [2.93, 6.73, 41.95], [4.41, 4.29, 41.87], [5.99, 1.97, 41.37], [0.4, 6.79, 41.27], [1.88, 4.3, 40.73], [1.9, 0.72, 40.8], [3.43, 1.87, 40.33], [5.1, 6.77, 40.1], [6.62, 4.37, 39.72], [0.84, 1.88, 39.59], [2.27, 6.72, 39.33], [4.05, 4.32, 39.0], [5.56, 1.93, 38.64], [5.53, 5.56, 38.59], [6.99, 6.83, 38.2], [1.45, 4.34, 37.97], [2.99, 1.95, 37.6], [4.43, 6.75, 37.47], [5.97, 4.35, 37.09], [0.42, 1.87, 36.86], [1.89, 6.77, 36.47], [1.89, 3.13, 36.47], [3.35, 4.4, 36.08], [5.09, 1.92, 35.85], [6.64, 6.8, 35.47], [0.79, 4.32, 35.35], [2.33, 1.92, 34.97], [4.06, 6.73, 34.73], [5.53, 4.35, 34.34], [5.53, 0.71, 34.34], [6.99, 1.98, 33.95], [1.45, 6.77, 33.72], [2.99, 4.38, 33.34], [4.43, 1.89, 33.22], [5.97, 6.78, 32.84], [0.42, 4.3, 32.6], [1.89, 1.92, 32.22], [1.89, 5.56, 32.21], [3.35, 6.83, 31.82], [5.09, 4.34, 31.59], [6.64, 1.95, 31.21], [0.79, 6.75, 31.09], [2.33, 4.35, 30.71], [4.03, 1.91, 30.4], [5.52, 6.78, 30.19], [5.53, 3.14, 30.11], [7.02, 4.37, 29.67], [1.48, 1.97, 29.31], [2.98, 6.8, 29.03], [4.48, 4.32, 28.91], [5.96, 1.92, 28.59], [0.32, 6.81, 28.33], [1.91, 4.38, 28.06], [1.86, 0.67, 27.88], [3.34, 1.89, 27.36], [5.15, 6.72, 27.21], [6.68, 4.4, 26.82], [0.81, 1.88, 26.68], [2.22, 6.64, 26.48], [3.96, 4.28, 26.05], [5.57, 1.83, 26.01], [5.48, 5.51, 25.68], [6.89, 6.74, 25.03], [4.32, 6.79, 24.7], [5.93, 4.02, 24.42]], "relaxed_positions_A": [[7.28, 0.0, 6.84], [1.82, 1.82, 6.91], [1.82, 1.82, 9.39], [7.28, 0.0, 9.39], [0.0, 0.0, 11.97], [1.82, 1.82, 11.97], [1.82, 1.82, 14.54], [0.0, 0.0, 14.54], [0.0, 0.0, 17.12], [1.82, 1.82, 17.12], [1.84, 1.83, 19.67], [-0.02, -0.01, 19.73], [0.14, 7.29, 22.36], [1.86, 1.83, 22.12], [7.28, 3.64, 6.84], [1.82, 5.46, 6.91], [1.82, 5.46, 9.39], [7.28, 3.64, 9.39], [0.0, 3.64, 11.97], [1.82, 5.46, 11.97], [1.82, 5.46, 14.54], [0.0, 3.64, 14.54], [0.0, 3.64, 17.12], [1.82, 5.46, 17.12], [1.83, 5.46, 19.66], [7.27, 3.66, 19.69], [0.11, 3.62, 22.29], [1.87, 5.48, 22.03], [3.64, 0.0, 6.84], [5.46, 1.82, 6.91], [5.46, 1.82, 9.39], [3.64, 0.0, 9.39], [3.64, 0.0, 11.97], [5.46, 1.82, 11.97], [5.46, 1.82, 14.54], [3.64, 0.0, 14.54], [3.64, 0.0, 17.12], [5.46, 1.82, 17.12], [5.48, 1.83, 19.76], [3.7, -0.01, 19.68], [3.58, 7.32, 22.24], [5.5, 1.86, 22.32], [3.64, 3.64, 6.84], [5.46, 5.46, 6.91], [5.46, 5.46, 9.39], [3.64, 3.64, 9.39], [3.64, 3.64, 11.97], [5.46, 5.46, 11.97], [5.46, 5.46, 14.54], [3.64, 3.64, 14.54], [3.64, 3.64, 17.12], [5.46, 5.46, 17.12], [5.48, 5.46, 19.64], [3.69, 3.66, 19.72], [3.58, 3.65, 22.36], [5.51, 5.4, 22.81], [4.95, 4.31, 43.72], [6.31, 1.61, 43.36], [3.83, 1.69, 42.63], [5.19, 6.64, 42.13], [5.3, 2.96, 42.34], [6.79, 4.22, 41.87], [1.22, 1.9, 41.53], [2.65, 6.6, 41.31], [4.12, 4.16, 41.23], [5.7, 1.83, 40.73], [0.11, 6.66, 40.63], [1.6, 4.17, 40.09], [1.62, 0.58, 40.16], [3.15, 1.73, 39.69], [4.81, 6.64, 39.45], [6.34, 4.24, 39.08], [0.56, 1.75, 38.95], [1.98, 6.59, 38.69], [3.76, 4.19, 38.36], [5.27, 1.8, 38.0], [5.25, 5.43, 37.95], [6.71, 6.7, 37.56], [1.17, 4.21, 37.33], [2.71, 1.82, 36.96], [4.14, 6.62, 36.83], [5.69, 4.22, 36.45], [0.14, 1.74, 36.22], [1.61, 6.64, 35.83], [1.61, 3.0, 35.83], [3.07, 4.27, 35.44], [4.81, 1.78, 35.21], [6.35, 6.67, 34.83], [0.5, 4.19, 34.7], [2.05, 1.79, 34.33], [3.78, 6.59, 34.09], [5.25, 4.21, 33.7], [5.25, 0.57, 33.7], [6.71, 1.84, 33.31], [1.17, 6.64, 33.08], [2.71, 4.24, 32.7], [4.14, 1.76, 32.58], [5.69, 6.64, 32.2], [0.14, 4.17, 31.96], [1.61, 1.79, 31.58], [1.61, 5.43, 31.57], [3.07, 6.7, 31.18], [4.81, 4.21, 30.95], [6.35, 1.82, 30.57], [0.5, 6.62, 30.45], [2.05, 4.22, 30.07], [3.77, 1.72, 29.83], [5.27, 6.61, 29.38], [5.22, 2.99, 29.47], [6.72, 4.22, 29.07], [1.28, 1.83, 28.74], [2.78, 6.67, 28.42], [4.08, 4.13, 28.34], [5.73, 1.74, 28.02], [0.19, 6.69, 27.76], [1.49, 4.26, 27.29], [1.7, 0.57, 27.27], [3.16, 1.81, 26.8], [5.12, 6.53, 26.59], [6.0, 4.23, 26.45], [0.67, 1.86, 26.14], [2.02, 6.52, 25.89], [4.01, 4.12, 24.81], [5.41, 1.83, 25.43], [5.55, 5.5, 24.87], [6.88, 7.03, 24.73], [4.18, 7.03, 24.46], [7.34, 4.37, 24.54]], "largest_force_eV_per_A": 0.071}, "notes_on_the_results": {"warnings": ["BaSnF₆'s bare levels, and so the dipole, are those of its partly filled plane, and may be far from a real surface's. So may the line-up, where the crystals hardly bond.", "The joined cell has rearranged, moving an atom of F in BaSnF₆ by 1.9 Å, and another search could end elsewhere."]}, "run_times": ["structure search with the learned potential PET-MAD and D3 (128 atoms): 272 s on 16 vCPUs (AMD EPYC).", "r²SCAN+rVV10 potentials and edges of a bulk crystal in our DFT code, 2 runs (2 to 8 atoms): 6 s each on 16 vCPUs (AMD EPYC, Intel Xeon).", "HSE06 band edges of a bulk crystal in our DFT code, 2 runs (2 to 8 atoms): 6 to 8 s each on 16 vCPUs (AMD EPYC, Intel Xeon).", "r²SCAN+rVV10 relaxation of a slab in our DFT code, 4 runs (56 to 128 atoms): 39 to 1,615 s each on 16 vCPUs (AMD EPYC, Intel Xeon).", "r²SCAN+rVV10 single point of a slab in our DFT code, 3 runs (56 to 128 atoms): 18 to 272 s each on 16 vCPUs (AMD EPYC, Intel Xeon)."]}